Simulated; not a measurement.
{"reaction": "Al(CH3CH(CH3)O)(CH3)2 + Si2H6 → Al(SiH3)(CH3)2 + SiH3OCH(CH3)2", "what": "Silylation in the gas: CH3CH(CH3)O on Al changes places with SiH3 on the Si of Si2H6.", "abbreviations": {"CH3CH(CH3)O": "isopropoxide"}, "about": "One reaction of two uncharged molecules in the gas. The first is a precursor for atomic layer or chemical vapour deposition, a fragment of one or the product of its earlier exchanges, and the other a co-reactant, etchant, by-product or radical that it may meet. Such reactions run where doses overlap, and are only analogues of those on a surface. The reaction was listed by rule, so the same pair may react faster in another way, and its molecules may never have been made. Each is taken as a monomer, though some, such as BH3 and many of Al's, dimerise. Formulas show which atoms are joined, and no multiple bonds.", "method": {"program": "PySCF 2.15.1, in Gaussian basis sets with density fitting. Elements beyond Kr have scalar-relativistic core potentials, and lighter ones no relativity.", "search": "The learned potential OrbMol-v2 searched each molecule's shapes, conformers and spins. It sought the path from random guesses with the bonds half made, and by drawing the free molecules together, and followed each saddle down on both sides. Isomers of one complex are taken to interconvert freely.", "structures": "The lowest few forms of each molecule and the lowest path's saddles were relaxed in ωB97X-D3(BJ), in def2-TZVP with def2-SVP on C and H. So were that path's intermediates, and the reactants' complex and the deepest one where the potential binds them by over 34 kJ/mol, in one whole spin. That functional also gave the harmonic vibrations (by finite differences), the dipoles, the Mayer bond orders and the Hirshfeld charges, whose free atoms are spherical, spin-restricted Hartree–Fock ones.", "energies": "Single points on those structures in def2-TZVPD, with no counterpoise correction. ωB97M-V is the main method, and each molecule has the spin that is lowest in it. Open shells are unrestricted, and so is a singlet saddle, pair's complex or molecule with a partly filled d shell, where ωB97X-D3(BJ) finds that lower. Those states were tested for stability only in that functional, from which the others start. The d⁰ molecules of Cr, Ru and Os were tested too, unless a doubt says otherwise, but are taken as open shells only where all four functionals prefer that by 8 kJ/mol or more, since exact exchange favours it. Other singlet molecules are restricted and untested. r²SCAN has no exact exchange, and usually puts barriers too low. Spin–orbit coupling is left out, but for the levels of free O, OH and halogen atoms, which are from separate first-order PBE0 runs in our DFT code.", "CCSD(T)": "On restricted Hartree–Fock orbitals with a frozen core, in def2-TZVPP, plus MP2's change on going to def2-QZVPP. It isn't extrapolated to a complete basis. Transition metals' outer s and p shells, and the d shells of Ga to Br and In to I, are correlated in these valence bases with no counterpoise correction, which overbinds their saddles and complexes (by up to 26 kJ/mol, or 39%, in a few tests in MP2).", "thermal_terms": "Ideal gases at 1 bar, of rigid rotors with unscaled harmonic vibrations, each in one conformer. The entropy of modes under about 100 cm⁻¹ is damped by Grimme's formula. All the methods share these terms.", "rates": "Transition-state theory from the free reactants over each saddle, with Eckart's tunnelling. That is in series with their meeting, as hard spheres 5 Å across, and with the products' parting, by detailed balance with such a meeting (or for a single product, with its falling apart at kT/h). They're forward rates, in the limit of high pressure, with any complex in a steady state. An error of 10 kJ/mol changes one eightfold at 300 °C. The shared entropies' error can be tenfold too, and isn't in the spread."}, "known_errors": ["Against measurements on small molecules, ωB97M-V missed three of our five marks. Its reaction enthalpies are off by 7 kJ/mol on average (8%) in 27 cases with no transition metal, which passed, and by 20 (24%) in 14 with one, which missed. Its 16 rates of abstraction are off threefold on average, which passed. Its 12 other rates are off twentyfold, and their changes between like cases by 106%, which missed. The worst are its only two of transition metals: Ti(NMe2)4 with NH3 is ten million times too slow, for no known reason, and Fe(CO)4 with H2, which changes spin, 20,000 times too fast. Its 20 activation energies are off by 7 kJ/mol (42%), which missed. In that order CCSD(T), which lacks that Ti case, is off by 6%, 16%, elevenfold, eightfold and 21%. Four more cases have no calculated rate. Nearly all the rates are of silanes and germanes, and none is of Mo, W, Ru, Rh or Ir, nor of an exchange between centres, a silylation, an addition to an oxo or a transfer of O.", "In 47 random cases with a rate, most of them small, a separate search from other random starts gave one over ten times higher in 1 (2%), by 300,000 times, and over ten times lower in 2.", "DFT refines only the potential's lowest saddle for a stage, unless that fails. "], "molecules": {"Al(CH3CH(CH3)O)(CH3)2": {"spin": "singlet", "reacting_bonds": ["Al–O 1.70 Å, order 1.14"], "charges_e": ["Al +0.61"], "dipole_D": 0.99, "symmetry_number": 1}, "Si2H6": {"spin": "singlet", "reacting_bonds": ["Si–Si 2.33 Å, order 0.95"], "charges_e": ["Si +0.20"], "dipole_D": 0.0, "symmetry_number": 6}, "Al(SiH3)(CH3)2": {"spin": "singlet", "reacting_bonds": ["Al–Si 2.45 Å, order 0.90"], "charges_e": ["Al +0.51"], "dipole_D": 1.45, "symmetry_number": 2}, "SiH3OCH(CH3)2": {"spin": "singlet", "reacting_bonds": ["Si–O 1.64 Å, order 1.13"], "charges_e": ["Si +0.37"], "dipole_D": 1.33, "symmetry_number": 1}}, "reaction_enthalpy_at_298_K_kJ_mol": {"ωB97M-V": 56.4, "PW6B95-D3(BJ)": 55.1, "PBE0-D3(BJ)": 54.7, "r²SCAN-D4": 59.1, "CCSD(T)": 55.1, "range": "4.4 kJ/mol, 8% of their mean size", "signs": "agree"}, "of_which_zero_point_kJ_mol": 0.5, "reaction_entropy_at_298_K_J_mol_K": 22.8, "ωB97M-V_reaction_free_energy_at_1_bar_kJ_mol": {"100 °C": 48.1, "200 °C": 46.0, "300 °C": 44.0, "400 °C": 42.1}, "paths": [{"whole_spin": "singlet", "tries": 224, "path": "The lowest found. A lower one may exist.", "stages": [{"saddle_between": "the reactants' complex and the products' complex, by descents on the potential, whose saddle is like this one", "imaginary_mode_cm-1": "244i", "enthalpy_over_the_free_reactants_at_298_K_kJ_mol": {"ωB97M-V": 39.8, "PW6B95-D3(BJ)": 29.5, "PBE0-D3(BJ)": 28.0, "r²SCAN-D4": 32.2, "range": "11.8 kJ/mol, 36% of their mean size", "signs": "agree"}, "of_which_zero_point_kJ_mol": 9.6, "entropy_at_298_K_J_mol_K": -202.3, "parting": ["Al–O 1.83 Å, order 0.61", "Si–Si 2.53 Å, order 0.71"], "forming": ["Al–Si 2.55 Å, order 0.39", "Si–O 1.81 Å, order 0.64"], "other_bonds_between_the_two": ["Al–Si 2.85 Å, order 0.16"], "charge_on_the_first_reactants_atoms_e": 0.05, "structure_Å": "Al 0.00 0.00 0.00; C -0.47 0.52 1.82; H -0.98 1.50 1.84; H -1.17 -0.21 2.28; H 0.41 0.59 2.48; C -1.28 -0.29 -1.45; H -0.78 -0.39 -2.43; H -2.00 0.54 -1.53; H -1.86 -1.22 -1.28; C 0.98 -3.41 -1.12; H 1.72 -3.15 -1.90; H 1.00 -4.50 -0.98; H -0.02 -3.13 -1.49; C 1.30 -2.70 0.18; H 2.31 -2.97 0.51; C 0.30 -2.99 1.29; H -0.72 -2.71 0.98; H 0.30 -4.07 1.52; H 0.55 -2.43 2.20; O 1.31 -1.27 -0.06; Si 2.82 -0.29 -0.26; H 3.50 -1.48 -0.87; H 3.19 -0.10 1.16; H 3.69 0.76 -0.95; Si 1.56 1.82 -0.87; H 2.38 2.73 -0.03; H 0.13 2.31 -0.72; H 1.86 1.97 -2.31"}], "lowest_complexes_found": [{"what": "the products' complex", "enthalpy_over_the_free_reactants_at_298_K_kJ_mol": {"ωB97M-V": -32.9, "PW6B95-D3(BJ)": -34.7, "PBE0-D3(BJ)": -31.5, "r²SCAN-D4": -27.2, "range": "7.5 kJ/mol, 24% of their mean size", "signs": "agree"}, "entropy_at_298_K_J_mol_K": -175.2, "parting": ["Al–O 1.97 Å, order 0.41", "Si–Si 4.74 Å, order 0.00"], "forming": ["Al–Si 2.46 Å, order 0.85", "Si–O 1.69 Å, order 0.89"], "charge_on_the_first_reactants_atoms_e": 0.01}]}], "rates": {"°C": [100, 200, 300, 400], "log10_rate_constant_cm3_per_molecule_and_s": {"ωB97M-V": [-22.5, -21.1, -20.2, -19.5], "PW6B95-D3(BJ)": [-21.1, -20.0, -19.2, -18.7], "PBE0-D3(BJ)": [-20.9, -19.8, -19.1, -18.6], "r²SCAN-D4": [-21.5, -20.3, -19.5, -18.9], "range": [1.6, 1.3, 1.1, 0.9]}, "ωB97M-V_log10_chance_per_collision": [-13.1, -11.7, -10.8, -10.1], "ωB97M-V_limited_at_300_°C_by": "a saddle", "ωB97M-V_tunnelling_factor_at_the_highest_saddle": [1.0, 1.0, 1.0, 1.0]}, "run_times": ["search over shapes, conformers and spins, with the learned potential OrbMol-v2, 4 runs (8 to 20 atoms): 16 to 70 s each on 4 vCPUs (AMD EPYC, Intel Xeon).", "ωB97X-D3(BJ) relaxations and vibrations, and single points in four functionals, in PySCF, 2 runs (15 to 20 atoms): 421 to 726 s each on 8 vCPUs (AMD EPYC).", "ωB97X-D3(BJ) relaxations and vibrations, and single points in four functionals, in PySCF, 2 runs (8 to 13 atoms): 60 to 394 s each on 4 vCPUs (AMD EPYC).", "search for a reaction's path, with the learned potential OrbMol-v2, 2 runs (28 atoms): 2,009 to 2,220 s each on 16 vCPUs (AMD EPYC).", "ωB97X-D3(BJ) saddle search and vibrations, and single points in four functionals, in PySCF (28 atoms): 2,659 s on 16 vCPUs (AMD EPYC).", "ωB97X-D3(BJ) relaxation of a complex, its vibrations, and single points in four functionals, in PySCF (28 atoms): 1,297 s on 16 vCPUs (AMD EPYC).", "CCSD(T) in a triple-zeta basis, and MP2 in that and a quadruple-zeta one, in PySCF, 2 runs (15 to 20 atoms): 657 to 2,099 s each on 16 vCPUs (AMD EPYC, Intel Xeon).", "CCSD(T) in a triple-zeta basis, and MP2 in that and a quadruple-zeta one, in PySCF (8 atoms): 59 s on 4 vCPUs (AMD EPYC).", "CCSD(T) in a triple-zeta basis, and MP2 in that and a quadruple-zeta one, in PySCF (13 atoms): 442 s on 8 vCPUs (AMD EPYC)."]}